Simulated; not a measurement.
{"property": "nucleation of a metal on a surface: a small cluster, flat against heaped", "metal": "W", "atoms": 3, "substrate": "Ru(0001)", "series": ["W clusters on Ru(0001), by the number of atoms", "Clusters of 3 atoms on Ru(0001), by the metal", "Clusters of 3 W atoms, by the substrate"], "slab": "The slab was cut from the bulk crystal, and its lowest 32 atoms are held. Its cell has 64 atoms.", "method": "Plane-wave PAW DFT, with a dipole correction, a 3×3 k-mesh and 0.15 eV of Gaussian smearing, from which the energies are extrapolated to none. r²SCAN+rVV10 (cutoff 450 eV) chose the structures. RPBE (420 eV) and PBEsol (420 eV) relaxed those again wherever they give a value, with no wider search. Each of these has its own lattice constant, with r²SCAN+rVV10's c/a. In the DFT code each final energy had a search for lower electronic states with collinear spins, which doesn't try every magnetic order. There is no spin–orbit, zero-point or thermal term, and no vibrations were calculated. The free atom is in each method's lowest state, which needn't be the real atom's.", "search": "The learned potentials PET-MAD-S v1.6.0 and PET-OMat-S v1.0.0 (with D3) relaxed 200 random, grown and altered starts, and any that split or came within 4.3 Å of its periodic image was dropped. r²SCAN+rVV10 at 450 eV on a 2×2 k-mesh shifted off Γ began to relax 5 of their low structures, and went on with 1, of which 1 had the full settings. A potential also chose some of the relaxations' steps, but every structure here ends on DFT's own forces (at most 0.06 eV/Å, or 0.08 in the other relaxed methods).", "definitions": "A cluster is heaped if an atom sits on top of others, or stands over 1.2 Å above one and clearly further from the slab, so an upright one counts. Any other is called flat, and can be tilted, puckered or even three-dimensional. Either may be a saddle. One under which a bond of the slab has parted counts apart, as reacted. Reactions, alloying and defects weren't searched for. But for their difference, the energies are of the lower of flat and heaped, and a positive binding is a gain.", "known_errors": "This method missed our own marks against measurements. In r²SCAN+rVV10, dimers' binding on metals had a median error of 47% (0.09 eV; always guessing the measured median gives 34%), too strong in 6 of 14, with the right sign in 10 of 11 changes over 0.1 eV. Lone atoms' binding, nearly all on metals, had a median error of 26% (0.53 eV; always guessing the measured median gives 15%), too strong in 21 of 26, with the right sign in 48 of 62 changes over 0.1 eV. Whether the flat cluster of six is the lower gave the observed wetting in 50 of 59 pairs, and wrongly said 'wets' in 9 and 'does not wet' in 0, while guessing that metals alone are wetted gets 50. No nitride, silica or passivated face was among these. A search of twice the effort from another seed, on 25 random pairs of this sort, ended over 0.1 eV lower for 8 of 129 structures and as much higher for 1 (by at most 1.2 eV, or 11% of that one's binding against free atoms). It found 6 forms that the first hadn't, and missed 3. With a denser mesh (and a metal one layer thicker) or a wider sheet, the binding per atom of 12 clusters of four against free atoms moved by at most 0.09 eV (2%). Heaped less flat moved by at most 0.11 eV (10% of its mean size), but for one case whose new search missed the lowest heap, by 2.0 eV.", "energies_eV": {"binding per atom, against lone adatoms": {"r²SCAN+rVV10": -0.02, "RPBE": -0.03, "PBEsol": 0.02}, "binding of the last atom, against a lone adatom": {"r²SCAN+rVV10": 0.19, "RPBE": 0.16, "PBEsol": 0.28}, "energy per atom over the bulk metal": {"r²SCAN+rVV10": 1.54, "RPBE": 1.37, "PBEsol": 1.47}, "binding per atom, against free atoms": {"r²SCAN+rVV10": 6.81, "RPBE": 6.28, "PBEsol": 7.68}}, "agreement_on_the_sign": {"binding per atom, against lone adatoms": "too close to tell, as a value is within 0.04 eV of zero"}, "forms_not_found": {"heaped": "The potentials' search gave no heaped structure, so DFT tried none."}, "structures_in_r²SCAN+rVV10": {"surface_cell_ang": [[10.79, 0.0], [5.39, 9.34]], "flat": {"shape": "planar", "raised_atoms": 0, "distances_between_neighbours_ang": [2.53, 2.53, 2.53], "each_atom's_nearest_in_the_slab_ang": ["Ru 2.46, Ru 2.46, Ru 2.63", "Ru 2.46, Ru 2.46, Ru 2.63", "Ru 2.46, Ru 2.46, Ru 2.63"], "heights_over_the_clean_slab's_highest_atom_but_H_ang": [2.04, 2.04, 2.04], "largest_move_of_a_slab_atom_but_H_ang": 0.14, "bader_charge_e": 1.09, "atoms'_Hirshfeld_moments_muB": [0.0, 0.0, 0.0], "moment_of_the_cell_muB": 0.0, "work_function_eV": 4.17, "binding_within_the_cluster_lifted_off_and_frozen_eV": 6.64, "binding_of_that_frozen_cluster_to_the_slab_eV": 13.8, "distance_to_its_periodic_image_ang": 8.3, "atoms_from_its_middle_ang": ["W -1.27 -0.73 0.00", "W 0.00 1.46 0.00", "W 1.27 -0.73 0.00"], "nearest_slab_atoms_ang": ["Ru 1.40 0.81 -1.91", "Ru 0.00 -1.61 -1.91", "Ru -1.39 0.81 -1.91", "Ru -2.76 -1.59 -1.99", "Ru 0.00 3.19 -1.99", "Ru 2.76 -1.59 -1.99"]}}, "lone_adatom": {"binding_against_the_free_atom_eV": {"r²SCAN+rVV10": 6.83, "RPBE": 6.31, "PBEsol": 7.65}, "in_r²SCAN+rVV10": {"each_atom's_nearest_in_the_slab_ang": ["Ru 2.33, Ru 2.33, Ru 2.33"], "heights_over_the_clean_slab's_highest_atom_but_H_ang": [1.72], "largest_move_of_a_slab_atom_but_H_ang": 0.15, "bader_charge_e": 0.51, "atoms'_Hirshfeld_moments_muB": [0.0], "moment_of_the_cell_muB": 0.0, "work_function_eV": 4.49}}, "free_atom's_unpaired_electrons": {"r²SCAN+rVV10": 6.0, "RPBE": 6.0, "PBEsol": 6.0}, "bulk_metal_cohesive_energy_eV": {"r²SCAN+rVV10": 8.35, "RPBE": 7.65, "PBEsol": 9.14}, "clean_slab_in_r²SCAN+rVV10": {"work_function_eV": 5.15}, "other_runs": "Those of the lone adatom, the clean slab and the other references are in this pair's record of two atoms, and each smaller cluster's in its own.", "run_times": ["search for a cluster's structures on the learned potential PET-MAD-S v1.6.0 (67 atoms): 385 s on 8 vCPUs (AMD EPYC).", "search for a cluster's structures on the learned potential PET-OMat-S v1.0.0 (67 atoms): 270 s on 8 vCPUs (AMD EPYC).", "r²SCAN+rVV10 points of a first look at a cluster (first steps chosen on PET-MAD-S v1.6.0, corrected to them), in the DFT code, 3 runs (67 atoms): 199 to 420 s each on 8 vCPUs (AMD EPYC).", "r²SCAN+rVV10 points of a first look at a cluster (first steps chosen on PET-OMat-S v1.0.0, corrected to them), in the DFT code, 2 runs (67 atoms): 292 to 311 s each on 8 vCPUs (AMD EPYC).", "r²SCAN+rVV10 points that relax a cluster, with the search for lower states (first steps chosen on PET-MAD-S v1.6.0, corrected to them), in the DFT code (67 atoms): 974 s on 16 vCPUs (AMD EPYC).", "RPBE points that relax a cluster, with the search for lower states (first steps chosen on PET-MAD-S v1.6.0, corrected to them), in the DFT code (67 atoms): 298 s on 16 vCPUs (AMD EPYC).", "PBEsol points that relax a cluster, with the search for lower states (first steps chosen on PET-MAD-S v1.6.0, corrected to them), in the DFT code (67 atoms): 279 s on 16 vCPUs (AMD EPYC).", "r²SCAN+rVV10 single points of a cluster lifted off its slab, with the search for lower states, in the DFT code (3 atoms): 343 s on 8 vCPUs (AMD EPYC)."]}